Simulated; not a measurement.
{"formula": "Bi3HfNbO9", "space_group": "P2_1", "property": "orbital make-up of the electronic states", "method": {"name": "r²SCAN, with Löwdin's projections of the states", "program": "our DFT code", "known_error": "In our tests on 61 crystals, our DFT code and VASP agreed within 0.05 eV on a centre and 1 point on a share nine times in ten, but another choice of orbitals often changes a share by 10 to 60% of itself, and typically moves a centre by 0.1 eV, or by 0.3 for an early metal's d and 0.7 for a metal's p."}, "notes": ["Our DFT code projects the states on free atoms' orbitals, made orthogonal by Löwdin's method, and our own script averages over energy, so counts and shares are approximate.", "A shell's centre is the mean energy of the middle 80% of its filled states, over all its element's atoms, and its marks are the means around their 10% and 90% points. Its count includes its share of the bonds, so a formally empty shell has one too.", "What a shell has below the lowest energy that is counted, as in the 2s bands of N, O and F, is left out, so its count can be short.", "Energies are from the valence-band top, and states are counted down to −12 eV, or −17 for Bi 6s. A shell may have gaps between its marks, so its centre is a mean and needn't be a level. Weight in a distant band can pull a mark far out, and the centre too.", "The shares of the highest filled and the lowest empty state are means over any states that are degenerate with them. Those within 0.3 eV can differ, since a flatter band nearby can outweigh that state.", "The rest of the states lies in shells that aren't named, such as most elements' outer s, or in no orbital, as between the atoms. Most metals' empty p shells aren't projected on, so their neighbours' counts and shares take in part of that weight.", "These states are calculated without spin–orbit coupling, which would split Bi 6p and Hf 5d.", "The remaining notes are on the crystal's structure and ground state.", "With spin–orbit coupling a gap in r²SCAN is usually too narrow, so it needn't be nearer the real one than the gap without."], "caution": "The crystal's structure or ground state is in some doubt; see the notes after the results.", "structure": {"cell": {"a": 5.488, "b": 5.557, "c": 13.278, "beta": 101.61}, "sites": [["Bi", "2a", 0.0135, 0, 0.0951], ["Bi", "2a", 0.2584, 0.0148, 0.4967], ["Bi", "2a", 0.4268, 0.9664, 0.8997], ["Hf", "2a", 0.3324, 0.5739, 0.6716], ["Nb", "2a", 0.1615, 0.5738, 0.3249], ["O", "2a", 0.0204, 0.81, 0.6258], ["O", "2a", 0.026, 0.5704, 0.1879], ["O", "2a", 0.0901, 0.2983, 0.6263], ["O", "2a", 0.2282, 0.7738, 0.9984], ["O", "2a", 0.2607, 0.2703, 1.0006], ["O", "2a", 0.3367, 0.6005, 0.8203], ["O", "2a", 0.3361, 0.616, 0.503], ["O", "2a", 0.3509, 0.8874, 0.3324], ["O", "2a", 0.4673, 0.3996, 0.3312]], "relaxed_in": "r²SCAN", "starting_structure": "a guess, made by putting other elements into another crystal's structure, and relaxing or resizing it with learned potentials"}, "values": {"filled_shells": {"Bi 6s": {"electrons_per_atom": 1.8, "centre_eV": -7.88, "lower_mark_eV": -9.7, "upper_mark_eV": -0.7}, "Bi 6p": {"electrons_per_atom": 1.3, "centre_eV": -3.39, "lower_mark_eV": -4.9, "upper_mark_eV": -1.2}, "Hf 5d": {"electrons_per_atom": 1.7, "centre_eV": -3.26, "lower_mark_eV": -5.3, "upper_mark_eV": -1.3}, "Nb 4d": {"electrons_per_atom": 2.5, "centre_eV": -3.78, "lower_mark_eV": -5.0, "upper_mark_eV": -1.9}, "O 2p": {"electrons_per_atom": 4.9, "centre_eV": -2.37, "lower_mark_eV": -4.7, "upper_mark_eV": -0.7}}, "shares_within_0.3_eV_of_the_valence_band_top_percent": {"O 2p": 79, "Bi 6s": 14, "Bi 6p": 4, "Hf 5d": 1, "Nb 4d": 1, "the rest": 3}, "shares_within_0.3_eV_of_the_conduction_band_bottom_percent": {"Nb 4d": 48, "Bi 6p": 26, "O 2p": 10, "Hf 5d": 8, "Bi 6s": 1, "the rest": 8}, "shares_of_the_highest_filled_state_percent": {"O 2p": 86, "Bi 6s": 9, "Bi 6p": 1, "the rest": 3}, "shares_of_the_lowest_empty_state_percent": {"Bi 6p": 66, "O 2p": 6, "Nb 4d": 2, "Hf 5d": 2, "the rest": 25}}, "ground_state": {"method": "r²SCAN", "program": "our DFT code", "energy_above_hull_meV_per_atom": 2, "magnetic_order": "none"}, "notes_on_the_results": {"notes": ["The remaining notes are on the crystal's structure and ground state.", "The ground state's band edges weren't searched for again with spin–orbit coupling, so its gap with that may be too wide.", "Without spin–orbit coupling, a wide gap in r²SCAN of an oxide of Bi is typically within about 10% of the measured edge of absorption."]}, "run_times": {"this_property": ["Our DFT code, r²SCAN single point with density of states (28 atoms, 75 k-points, 550-point k-mesh for the density of states): 2.6 min on 16 vCPUs (AMD EPYC)."]}}